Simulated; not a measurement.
{"series": "Slip in body-centred tetragonal In", "what_changes": "the fault or slip", "about": "These values are gathered from the members' own records, and the series may have further members that aren't given here. A pair of members is compared in the methods that have both. The methods disagree on it if two put it in opposite orders, each by more than any stated margin, and it's otherwise too close to tell if one is within that margin. Signs are counted likewise. A percentage is null where the mean size is within the margin. Agreement between methods doesn't show that they're right.", "quantities": [{"quantity": "the highest energy on the straight path, in mJ/m²", "methods_and_checks": ["r²SCAN relaxed a member in the DFT code, with plane waves and PAW, and any other functional is a single point on that structure, scaled to its own volume but for HSE06 and TASK. The energy of slip hasn't been checked against measurements."], "members": [{"member": "slip by 1/2[1 -1 -1] on (1 1 0)", "r2SCAN": 59.7, "PBEsol": 141.0, "RPBE": 106.0, "LDA": 128.0}, {"member": "slip by 1/2[1 1 -1] on (0 1 1)", "note": "The free path has a cusp or a jump between two of its points, so its true top may lie between them.", "r2SCAN": 44.9, "PBEsol": 81.1, "RPBE": 63.0, "LDA": 74.2}, {"member": "slip by [0 1 0] on (0 0 1)", "r2SCAN": 16.6, "PBEsol": 55.2, "RPBE": 45.5, "LDA": 46.1}, {"member": "slip by [1 0 0] on (0 1 1)", "r2SCAN": 68.8, "PBEsol": 74.8, "RPBE": 56.3, "LDA": 74.2}], "agreement": {"margin": 5.0, "all methods": {"on_each_member's_sign": {"agree": 4, "disagree": 0}, "on_each_pair's_order": {"agree": 4, "disagree": 2}}, "PBEsol against r2SCAN": {"on_each_member's_sign": {"agree": 4, "disagree": 0}, "on_each_pair's_order": {"agree": 4, "disagree": 2}, "mean_difference": 40.5, "mean_absolute_difference_as_percent_of_the_mean_size": 85.3, "mean_absolute_difference_in_changes_between_members_as_percent_of_their_mean_size": 133.2}, "RPBE against r2SCAN": {"on_each_member's_sign": {"agree": 4, "disagree": 0}, "on_each_pair's_order": {"agree": 4, "disagree": 2}, "mean_difference": 20.2, "mean_absolute_difference_as_percent_of_the_mean_size": 55.7, "mean_absolute_difference_in_changes_between_members_as_percent_of_their_mean_size": 109.2}, "LDA against r2SCAN": {"on_each_member's_sign": {"agree": 4, "disagree": 0}, "on_each_pair's_order": {"agree": 4, "disagree": 1, "too_close_to_tell": 1}, "mean_difference": 33.1, "mean_absolute_difference_as_percent_of_the_mean_size": 69.7, "mean_absolute_difference_in_changes_between_members_as_percent_of_their_mean_size": 110.2}}}]}